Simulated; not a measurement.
{"reaction": "MoO2(C2H5)Cl + Zn(C2H5)2 → MoO2(C2H5)2 + Zn(C2H5)Cl", "what": "Exchange of ligands in the gas: Cl on Mo changes places with C2H5 on the Zn of Zn(C2H5)2.", "about": "One reaction of two uncharged molecules in the gas. The first is a precursor for atomic layer or chemical vapour deposition, a fragment of one or the product of its earlier exchanges, and the other a co-reactant, etchant, by-product or radical that it may meet. Such reactions run where doses overlap, and are only analogues of those on a surface. The reaction was listed by rule, so the same pair may react faster in another way, and its molecules may never have been made. Each is taken as a monomer, though some, such as BH3 and many of Al's, dimerise. Formulas show which atoms are joined, and no multiple bonds.", "method": {"program": "PySCF 2.15.1, in Gaussian basis sets with density fitting. Elements beyond Kr have scalar-relativistic core potentials, and lighter ones no relativity.", "search": "The learned potential OrbMol-v2 searched each molecule's shapes, conformers and spins. It sought the path from random guesses with the bonds half made, and by drawing the free molecules together, and followed each saddle down on both sides. Isomers of one complex are taken to interconvert freely.", "structures": "The lowest few forms of each molecule and the lowest path's saddles were relaxed in ωB97X-D3(BJ), in def2-TZVP with def2-SVP on C and H. So were that path's intermediates, and the reactants' complex and the deepest one where the potential binds them by over 34 kJ/mol, in one whole spin. That functional also gave the harmonic vibrations (by finite differences), the dipoles, the Mayer bond orders and the Hirshfeld charges, whose free atoms are spherical, spin-restricted Hartree–Fock ones. A structure that is marked as repeated is ωB97X-V's instead, as are its vibrations.", "energies": "Single points on those structures in def2-TZVPD, with no counterpoise correction. ωB97M-V is the main method, and each molecule has the spin that is lowest in it. Open shells are unrestricted, and so is a singlet saddle, pair's complex or molecule with a partly filled d shell, where ωB97X-D3(BJ) finds that lower. Those states were tested for stability only in that functional, from which the others start. The d⁰ molecules of Cr, Ru and Os were tested too, unless a doubt says otherwise, but are taken as open shells only where all four functionals prefer that by 8 kJ/mol or more, since exact exchange favours it. Other singlet molecules are restricted and untested. r²SCAN has no exact exchange, and usually puts barriers too low. Spin–orbit coupling is left out, but for the levels of free O, OH and halogen atoms, which are from separate first-order PBE0 runs in our DFT code.", "CCSD(T)": "On restricted Hartree–Fock orbitals with a frozen core, in def2-TZVPP, plus MP2's change on going to def2-QZVPP. It isn't extrapolated to a complete basis. Transition metals' outer s and p shells, and the d shells of Ga to Br and In to I, are correlated in these valence bases with no counterpoise correction, which overbinds their saddles and complexes (by up to 26 kJ/mol, or 39%, in a few tests in MP2).", "thermal_terms": "Ideal gases at 1 bar, of rigid rotors with unscaled harmonic vibrations, each in one conformer. The entropy of modes under about 100 cm⁻¹ is damped by Grimme's formula. All the methods share these terms."}, "known_errors": ["Against measurements on small molecules, ωB97M-V missed three of our five marks. Its reaction enthalpies are off by 7 kJ/mol on average (8%) in 27 cases with no transition metal, which passed, and by 20 (24%) in 14 with one, which missed. Its 16 rates of abstraction are off threefold on average, which passed. Its 12 other rates are off twentyfold, and their changes between like cases by 106%, which missed. The worst are its only two of transition metals: Ti(NMe2)4 with NH3 is ten million times too slow, for no known reason, and Fe(CO)4 with H2, which changes spin, 20,000 times too fast. Its 20 activation energies are off by 7 kJ/mol (42%), which missed. In that order CCSD(T), which lacks that Ti case, is off by 6%, 16%, elevenfold, eightfold and 21%. Four more cases have no calculated rate. Nearly all the rates are of silanes and germanes, and none is of Mo, W, Ru, Rh or Ir, nor of an exchange between centres, a silylation, an addition to an oxo or a transfer of O.", "In 47 random cases with a rate, most of them small, a separate search from other random starts gave one over ten times higher in 1 (2%), by 300,000 times, and over ten times lower in 2.", "DFT refines only the potential's lowest saddle for a stage, unless that fails. "], "molecules": {"MoO2(C2H5)Cl": {"spin": "singlet", "reacting_bonds": ["Mo–Cl 2.26 Å, order 0.98"], "charges_e": ["Mo +0.88"], "dipole_D": 2.95, "symmetry_number": 1}, "Zn(C2H5)2": {"spin": "singlet", "reacting_bonds": ["Zn–C 1.96 Å, order 0.97"], "charges_e": ["Zn +0.48"], "dipole_D": 0.13, "symmetry_number": 2}, "MoO2(C2H5)2": {"spin": "singlet", "reacting_bonds": ["Mo–C 2.10 Å, order 0.99"], "charges_e": ["Mo +0.87"], "dipole_D": 4.09, "symmetry_number": 2}, "Zn(C2H5)Cl": {"spin": "singlet", "reacting_bonds": ["Zn–Cl 2.11 Å, order 1.02"], "charges_e": ["Zn +0.50"], "dipole_D": 2.61, "symmetry_number": 1}}, "reaction_enthalpy_at_298_K_kJ_mol": {"ωB97M-V": -28.4, "PW6B95-D3(BJ)": -28.0, "PBE0-D3(BJ)": -28.1, "r²SCAN-D4": -23.8, "CCSD(T)": -21.2, "range": "7.2 kJ/mol, 28% of their mean size", "signs": "agree"}, "of_which_zero_point_kJ_mol": 0.1, "reaction_entropy_at_298_K_J_mol_K": -11.6, "ωB97M-V_reaction_free_energy_at_1_bar_kJ_mol": {"100 °C": -24.1, "200 °C": -23.0, "300 °C": -22.0, "400 °C": -21.0}, "paths": [{"whole_spin": "singlet", "tries": 244, "path": "The lowest found, which DFT didn't confirm whole, so it has no rate. A lower one may exist.", "stages": [{"no_saddle_in_DFT": "The potential has one between the reactants' complex and the products' complex. DFT converged one from it, but its descents didn't reach those minima.", "electronic_energy_of_the_potentials_saddle_over_the_free_reactants_kJ_mol": {"ωB97M-V": -24.2, "PW6B95-D3(BJ)": -27.9, "PBE0-D3(BJ)": -21.6, "r²SCAN-D4": -21.5, "range": "6.4 kJ/mol, 27% of their mean size", "signs": "agree"}}], "lowest_complexes_found": [{"what": "the reactants' complex", "enthalpy_over_the_free_reactants_at_298_K_kJ_mol": {"ωB97M-V": -24.2, "PW6B95-D3(BJ)": -28.6, "PBE0-D3(BJ)": -23.0, "r²SCAN-D4": -24.2, "range": "5.6 kJ/mol, 22% of their mean size", "signs": "agree"}, "entropy_at_298_K_J_mol_K": -186.6, "parting": ["Mo–Cl 2.26 Å, order 1.01", "Zn–C 1.97 Å, order 0.95"], "forming": ["Mo–C 3.67 Å, order 0.00", "Zn–Cl 3.24 Å, order 0.02"], "charge_on_the_first_reactants_atoms_e": 0.09}]}], "run_times": ["search over shapes, conformers and spins, with the learned potential OrbMol-v2, 4 runs (9 to 17 atoms): 19 to 92 s each on 4 vCPUs (AMD EPYC).", "ωB97X-D3(BJ) relaxations and vibrations, and single points in four functionals, in PySCF, 3 runs (11 to 17 atoms): 303 to 802 s each on 8 vCPUs (AMD EPYC).", "ωB97X-D3(BJ) relaxations and vibrations, and single points in four functionals, in PySCF (9 atoms): 205 s on 4 vCPUs (AMD EPYC).", "search for a reaction's path, with the learned potential OrbMol-v2, 2 runs (26 atoms): 1,050 to 2,036 s each on 16 vCPUs (AMD EPYC).", "ωB97X-D3(BJ) saddle search and vibrations, and single points in four functionals, in PySCF (26 atoms): 19,816 s on 16 vCPUs (AMD EPYC).", "ωB97X-D3(BJ) relaxation of a complex, its vibrations, and single points in four functionals, in PySCF, 2 runs (26 atoms): 3,414 to 4,258 s each on 16 vCPUs (AMD EPYC, Intel Xeon).", "ωB97X-V relaxation of a complex, its vibrations, and single points in four functionals, in PySCF (26 atoms): 4,683 s on 32 vCPUs (AMD EPYC).", "CCSD(T) in a triple-zeta basis, and MP2 in that and a quadruple-zeta one, in PySCF, 2 runs (11 to 15 atoms): 1,087 to 1,568 s each on 16 vCPUs (AMD EPYC, Intel Xeon).", "CCSD(T) in a triple-zeta basis, and MP2 in that and a quadruple-zeta one, in PySCF (17 atoms): 3,294 s on 32 vCPUs (AMD EPYC).", "CCSD(T) in a triple-zeta basis, and MP2 in that and a quadruple-zeta one, in PySCF (9 atoms): 350 s on 8 vCPUs (AMD EPYC)."]}